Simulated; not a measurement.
{"series": "Interstitials at the ⟨100⟩ edge dislocation in Mo", "what_changes": "the defect", "about": "These values are gathered from the members' own records, and the series may have further members that aren't given here. A pair of members is compared in the methods that have both. The methods disagree on it if two put it in opposite orders, each by more than any stated margin, and it's otherwise too close to tell if one is within that margin. Signs are counted likewise. A percentage is null where the mean size is within the margin. Agreement between methods doesn't show that they're right.", "quantities": [{"quantity": "the binding energy at the best place found, in eV (positive for attraction)", "methods_and_checks": ["Plane-wave PAW DFT, on periodic arrays of dislocations 1 to 4 nm apart. PBEsol relaxed the structures, or RPBE those of Fe, Co and Ni, and the other methods are single points. This kind of calculation narrowly missed its check against measurements. r²SCAN gave 9 of 13 bindings within a factor of 1.5 (median error 18%), while H in Al, N in Fe, O in Ta and Ag in Al were 36 to 70% too weak. Differences between like cases had 13 of 16 signs right, but a median error of 53%, where 50% was allowed. That covers only the hosts Al, Fe, Ni, Cu, Ag, Ta and W."], "members": [{"member": "H", "PBEsol": 1.14, "r²SCAN": 1.14, "RPBE": 1.05}, {"member": "He", "PBEsol": 2.99, "r²SCAN": 3.11, "RPBE": 3.05}, {"member": "B", "PBEsol": 3.39, "r²SCAN": 3.43, "RPBE": 3.09}, {"member": "C", "PBEsol": 2.57, "r²SCAN": 2.65, "RPBE": 2.41}, {"member": "N", "PBEsol": 2.57, "r²SCAN": 2.64, "RPBE": 2.41}, {"member": "O", "PBEsol": 3.3, "r²SCAN": 3.35, "RPBE": 3.18}, {"member": "F", "PBEsol": 3.99, "r²SCAN": 4.13, "RPBE": 3.93}, {"member": "S", "PBEsol": 6.17, "r²SCAN": 6.23, "RPBE": 5.77}, {"member": "Cl", "PBEsol": 6.43, "r²SCAN": 6.59, "RPBE": 6.12}, {"member": "Mo", "note": "Its record lists doubts.", "PBEsol": 8.2, "r²SCAN": 8.31, "RPBE": 7.78}], "agreement": {"margin": 0.03, "all methods": {"on_each_member's_sign": {"agree": 10, "disagree": 0}, "on_each_pair's_order": {"agree": 43, "disagree": 1, "too_close_to_tell": 1}}, "r²SCAN against PBEsol": {"on_each_member's_sign": {"agree": 10, "disagree": 0}, "on_each_pair's_order": {"agree": 44, "disagree": 0, "too_close_to_tell": 1}, "mean_difference": 0.083, "mean_absolute_difference_as_percent_of_the_mean_size": 2.0, "mean_absolute_difference_in_changes_between_members_as_percent_of_their_mean_size": 2.4}, "RPBE against PBEsol": {"on_each_member's_sign": {"agree": 10, "disagree": 0}, "on_each_pair's_order": {"agree": 43, "disagree": 1, "too_close_to_tell": 1}, "mean_difference": -0.196, "mean_absolute_difference_as_percent_of_the_mean_size": 5.1, "mean_absolute_difference_in_changes_between_members_as_percent_of_their_mean_size": 7.5}}}]}